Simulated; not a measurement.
{"formula": "CeCm4N5", "space_group": "R-3m", "property": "Bader charges", "method": {"name": "r²SCAN, with Bader's analysis of the density", "program": "our DFT code", "known_error": "In our tests on over 100 crystals, our DFT code's and VASP's mean charges of an element differed by 0.01 e in the median, and by about 0.3 e at most, in perchlorates, where our DFT code's match a calculation with all the electrons."}, "notes": ["A Bader charge is not an oxidation state: in a salt it's usually smaller, and in an alloy it also counts how the atoms share the space.", "Our own script averages the atoms' charges, and gives any maximum of the density on a bond between two like atoms of a non-metal or metalloid to those atoms.", "Electrons between the atoms, as in an electride, count as an atom's unless the density has a maximum there.", "The values leave out spin–orbit coupling.", "The remaining notes are on the crystal's structure and ground state.", "Nearly all the compounds of Cm from which the hull is built are copies of like elements' compounds, so a missing competing phase is likelier than usual.", "r²SCAN leaves the 4f electron of trivalent Ce at the Fermi level, which can make an insulator a metal. A partly filled 4f shell has several states in r²SCAN, and a calculation can end in one that is up to 0.1 eV per atom above the lowest.", "r²SCAN can give a metal moments that are too large, or that the real one lacks, and can choose the wrong order."], "caution": "The crystal's structure or ground state is in some doubt; see the notes after the results.", "values": {"mean_charges_e": {"Ce": 1.83, "Cm": 1.73, "N": -1.75}, "mean_basin_volumes_Å3": {"Ce": 17.5, "Cm": 17.8, "N": 14.3}}, "structure": {"cell": {"a": 3.565, "c": 43.686}, "sites": [["Ce", "3a", 0, 0, 0], ["Cm", "6c", 0, 0, 0.1998], ["Cm", "6c", 0, 0, 0.4008], ["N", "3b", 0, 0, 0.5], ["N", "6c", 0, 0, 0.0998], ["N", "6c", 0, 0, 0.3006]], "relaxed_in": "r²SCAN", "starting_structure": "a guess, made by putting other elements into another crystal's structure, with its cell estimated from like compounds, by learned potentials and a fit to DFT's volumes"}, "ground_state": {"method": "r²SCAN", "program": "our DFT code", "energy_above_hull_meV_per_atom": 0, "magnetic_order": "ferromagnetic", "kind_of_order_is_decided_in_this_method": false}, "notes_on_the_results": {"notes": ["The remaining notes are on the crystal's structure and ground state.", "The magnetic order is undecided, since the lowest states are too close to rank with confidence."]}, "run_times": {"this_property": ["Our DFT code, r²SCAN single point with Bader charges (10 atoms, 1,600 k-points, spin-polarised): 69 s on 16 vCPUs (Intel Xeon)."]}}